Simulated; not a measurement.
{"material": "I4/mcm Zr₂Ni(101) on Pnma SrZnO₂(101)", "family": "metals on semiconductors and insulators", "design": {"substrate": "SrZnO2", "film": "Zr2Ni", "fit": 1}, "method": "One abrupt interface between two stoichiometric slabs in vacuum, at 0 K, with the film strained to the substrate. Indices are on the axes of each space group's standard setting. Each crystal was relaxed beforehand in r²SCAN+rVV10 in VASP. The learned potential PET-MAD ranked its faces and endings, and with D3 chose the arrangement, and but for magnetic metals and some other magnets set the film's thinning and inner displacements and each slab's far face, which DFT holds as they are. r²SCAN+rVV10 in our DFT code (PAW, 480 eV, dipole correction) relaxed up to 6 Å on each side of the interface, and the same atoms of each slab alone, for up to three pairs of endings. The values are those of the pair with the highest work of separation less the cost of its two cuts, which is the potential's less what the bare slabs gain in DFT. Band edges are those of the unstrained bulk crystals in HSE06, plus any spin–orbit shift from r²SCAN in VASP, lined up by the atoms' potentials in each slab's middle, and followed to the interface along any field there.", "check_against_measurements": {"summary": "The barriers were compared with published measurements on 249 pairs, whatever face was measured and with a pair's two barriers related by its measured gap, and were 0.45 eV off for electrons and 0.53 for holes (root mean square), with the largest misses on wide gaps. Their differences between two substrates under one metal beat predicting none, though for electrons only narrowly without the gaps of over 5 eV, but those between two metals on one substrate didn't: they were 0.44 eV off against 0.38, though 70% of those measured at 0.2 eV or more had the right sign. The works were compared with those of 62 pairs, mostly from liquid drops on ceramics or glass and then raised by 28% (the median by which the solid metals' calculated surface energies exceed their liquids' measured surface tensions), and were 0.76 J/m² too high on average, most of all on nitrides, SiC and diamond, and their differences were worse than predicting none (1.04 against 0.54 J/m²). The dipole is unchecked. Where two metals' barriers were calculated to differ by 0.65 eV or more, the measured difference was typically a third of that, so a ranking of metals is the calculation's, and may not hold in real contacts. The 25 electron barriers that were calculated at 0.6 eV or less, with 1.5 eV or more for holes, were 0.5 eV too low on average. About a fifth of the library was added after this comparison: most of its magnets, ordered alloys and semimetals, every crystal of over 24 atoms, and those with Pr, Nd or a noble gas. Eleven electron barriers with those metals, seven of them Cr's, were then 0.77 eV off, or 0.43 without Cr on BN, which was 2.2 eV too low. Three more were stopped unfinished.", "properties": {"electron barrier": {"bar": "missed, with an error in a change of substrate of 0.63 eV, against a bar of 0.40 and 1.31 for predicting no change", "least_change_taken_as_resolved": "0.65 eV"}, "hole barrier": {"bar": "missed, with an error in a change of substrate of 0.80 eV, against a bar of 0.40 and 1.71 for predicting no change", "least_change_taken_as_resolved": "0.8 eV"}}, "failed": {"a barrier's change between two metals on one substrate": "an error of 0.44 eV, against a bar of 0.40 and 0.38 for predicting no change", "work of separation": "an error in a change of 1.04 J/m², against a bar of 0.45 and 0.54 for predicting no change"}}, "known_limit": "Against measurements of liquid metals on crystals with a gap, this method's works of separation did worse than predicting no change. They are those of ideal, clean faces, and can be many times the measured ones, above all on diamond, SiC and nitrides.", "warnings": ["Nothing tests how far the two crystals would react in time, or whether this interface could be grown. Other faces, endings or oxygen contents can give very different values."], "caution": "Some of these results are doubtful; see the notes after them.", "substrate": {"formula": "SrZnO2", "space_group": "Pnma", "lattice_lengths_A": [5.791, 3.333, 11.318], "face": "(101)", "cells_in_the_ending": 1, "outer_planes_before_relaxing": "Zn, SrO₂ at 0.6 Å, ZnO₂ at 1.2 Å, Sr at 1.9 Å", "on_the_relaxed_bare_face": "each element's outermost atom lies at a depth of 0.0 Å for Zn, 0.4 Å for O and 0.6 Å for Sr", "hse06_gap_eV": 3.86, "r2scan_rvv10_gap_without_spin_orbit_coupling_eV": 2.74, "spin_orbit_coupling_included": true, "bare_ionisation_energy_eV": 5.33, "bare_electron_affinity_eV": 1.48}, "film": {"formula": "Zr2Ni", "space_group": "I4/mcm", "lattice_lengths_A": [6.451, 6.451, 5.235], "face": "(101)", "cells_in_the_ending": 1, "outer_planes_before_relaxing": "Zr, Ni at 0.3 Å, Zr at 0.7 Å, Zr at 2.0 Å", "on_the_relaxed_bare_face": "each element's outermost atom lies at a depth of 0.0 Å for Zr and 0.4 Å for Ni", "note": "The lattice lengths are the unstrained crystal's, and the bare levels the strained film's.", "bare_work_function_eV": 3.55}, "fit": "3 cells of Zr₂Ni(101) on 2 of SrZnO₂(101), with [010] along [010], in 84.7 Å² and 182 atoms; the film is strained by +3.3% and +2.0% in the plane and −3.2% along its normal", "values": {"electron_barrier_eV": -0.0, "hole_barrier_eV": 3.86, "work_of_separation_J_per_m2": 2.45, "shortest_distance_across_A": 2.03, "interface_dipole_eV": 2.08}, "standard_errors": {"electron_barrier_eV": 0.2, "hole_barrier_eV": 0.2, "interface_dipole_eV": 0.2}, "definitions": {"electron_barrier_eV": "The substrate's conduction edge less the Fermi level.", "hole_barrier_eV": "The Fermi level less the substrate's valence edge.", "work_of_separation_J_per_m2": "The energy to part the interface into two relaxed slabs, with the film still strained.", "shortest_distance_across_A": "The shortest distance between an atom of the substrate and one of the film.", "interface_dipole_eV": "How far joining raises the film's levels against the substrate's, from where a common vacuum level puts them.", "standard_errors": "Rough allowances for tied endings, a field in a slab, charge in r²SCAN's bands or a semimetal's gap on the k-mesh. They aren't statistical, and leave out the method's own error."}, "search": ["the learned potential PET-MAD, with D3's dispersion, relaxed 32 placings of 2 pairs of endings, and has a work of separation of 2.66 J/m² for this one", "SrZnO₂ ends, before relaxing and in one cell of its face, in Zn, SrO₂ at 0.6 Å, ZnO₂ at 1.2 Å, Sr at 1.9 Å", "Zr₂Ni ends, before relaxing and in one cell of its face, in Zr, Ni at 0.3 Å, Zr at 0.7 Å, Zr at 2.0 Å"], "other_endings": ["in the same DFT with SrZnO₂ ending in Sr, ZnO₂ at 0.7 Å, SrO₂ at 1.3 Å, Zn at 1.9 Å, which ranks 0.15 J/m² behind: electron barrier 0.35 eV, hole barrier 3.50 eV, dipole +1.97 eV and work of separation 2.33 J/m², with a bare ionisation energy of 5.09 eV for SrZnO₂ and Zr–O nearest across (its joined cell's furthest atom, of Zn, moved 1.94 Å; less sure, for charge in r²SCAN's own bands, a rearranged joined cell and the start of a reaction or of mixing)"], "bonding": "shortest distance across 2.03 Å (Zr–O, the film's atom first); contacts within 1.17 times their covalent radii and 0.7 Å of both atoms' shortest: Zr–O 10.6 per nm² at 2.03–2.66 Å, Ni–O 1.2 per nm² at 2.16 Å, Ni–Zn 4.7 per nm² at 2.26–2.49 Å, Zr–Zn 5.9 per nm² at 2.69–2.80 Å, Ni–Sr 1.2 per nm² at 2.89 Å", "structure": {"cell_A": [[-6.666, 0.0, 0.0], [-3.333, -12.714, 0.0], [0.0, 0.0, 44.8]], "symbols": "Zn Sr O O O O Zn Sr Sr Zn O O O O Sr Zn Zn Sr O O O O Zn Sr Sr Zn O O O O Sr Zn Zn Sr O O O O Zn Sr Sr Zn O O O O Sr Zn Zn Sr O O O O Zn Sr Sr Zn O O O O Sr Zn Zn Sr O O O O Zn Sr Sr Zn O O O O Sr Zn Zn Sr O O O O Zn Sr Sr Zn O O O O Sr Zn Zn Sr O O O O Zn Sr Sr Zn O O O O Sr Zn Zn Sr O O O O Zn Sr Sr Zn O O O O Sr Zn Zr Ni Zr Zr Ni Zr Zr Ni Zr Zr Ni Zr Zr Ni Zr Zr Ni Zr Zr Ni Zr Zr Ni Zr Zr Ni Zr Zr Ni Zr Zr Ni Zr Zr Ni Zr Zr Ni Zr Zr Ni Zr Zr Ni Zr Zr Ni Zr Zr Ni Zr Zr Ni Zr", "substrate_atoms": 128, "positions_from_the_learned_potential_A": [[-4.17, -5.38, 6.86], [-4.16, -11.98, 7.39], [-4.17, -7.14, 7.42], [-5.83, -4.45, 7.24], [-5.83, -0.96, 7.76], [-5.83, -10.1, 7.74], [-4.17, -8.97, 7.83], [-4.17, -2.81, 8.39], [-5.83, -6.67, 9.21], [-5.83, -0.5, 9.72], [-4.17, -12.15, 9.91], [-4.17, -8.46, 9.89], [-4.17, -4.97, 10.24], [-5.83, -2.3, 10.38], [-5.83, -10.28, 10.48], [-5.83, -4.22, 10.97], [-4.17, -7.97, 11.76], [-4.17, -1.9, 12.29], [-4.17, -9.9, 12.37], [-5.83, -7.21, 12.51], [-5.83, -3.81, 12.89], [-5.83, -0.04, 12.93], [-4.17, -11.7, 13.11], [-4.17, -5.61, 13.65], [-5.83, -9.27, 14.27], [-5.83, -3.17, 14.81], [-4.17, -2.12, 14.99], [-4.17, -11.07, 15.03], [-4.17, -7.66, 15.4], [-5.83, -4.97, 15.54], [-5.83, -0.26, 15.63], [-5.83, -6.91, 16.15], [-4.17, -10.61, 16.92], [-4.17, -4.54, 17.44], [-4.17, -12.54, 17.53], [-5.83, -9.85, 17.67], [-5.83, -6.45, 18.04], [-5.83, -2.68, 18.08], [-4.17, -1.63, 18.26], [-4.17, -8.24, 18.8], [-5.83, -11.91, 19.43], [-5.83, -5.81, 19.96], [-4.17, -4.76, 20.14], [-4.17, -0.99, 20.18], [-4.17, -10.3, 20.56], [-5.83, -7.61, 20.7], [-5.83, -2.9, 20.78], [-5.82, -9.59, 21.33], [-4.16, -0.49, 22.03], [-4.14, -7.52, 22.78], [-4.14, -2.69, 22.59], [-5.81, -12.54, 22.78], [-5.83, -9.19, 23.46], [-5.85, -5.41, 22.95], [-4.17, -4.61, 22.5], [-4.19, -11.02, 24.27], [-5.79, -2.12, 24.27], [-5.79, -8.37, 25.5], [-4.31, -6.84, 25.41], [-4.2, -3.58, 25.81], [-4.15, -0.54, 25.16], [-5.78, -11.03, 26.48], [-6.01, -5.17, 25.47], [-3.26, -0.83, 26.98], [-7.5, -5.38, 6.86], [-7.5, -11.98, 7.39], [-7.5, -7.14, 7.42], [-2.5, -4.45, 7.24], [-2.5, -0.96, 7.76], [-9.16, -10.1, 7.74], [-7.5, -8.97, 7.83], [-0.83, -2.81, 8.39], [-2.5, -6.67, 9.21], [-2.5, -0.5, 9.72], [-7.5, -12.15, 9.91], [-7.5, -8.46, 9.89], [-7.5, -4.97, 10.24], [-2.5, -2.3, 10.38], [-9.17, -10.28, 10.48], [-2.5, -4.22, 10.97], [-7.5, -7.97, 11.76], [-0.83, -1.9, 12.29], [-7.5, -9.9, 12.37], [-2.5, -7.21, 12.51], [-2.5, -3.81, 12.89], [-2.5, -0.04, 12.93], [-7.5, -11.7, 13.11], [-7.5, -5.61, 13.65], [-2.5, -9.27, 14.27], [-2.5, -3.17, 14.81], [-0.83, -2.12, 14.99], [-7.5, -11.07, 15.03], [-7.5, -7.66, 15.4], [-2.5, -4.97, 15.54], [-2.5, -0.26, 15.63], [-2.5, -6.91, 16.15], [-7.5, -10.61, 16.92], [-7.5, -4.54, 17.44], [-7.5, -12.54, 17.53], [-9.17, -9.85, 17.67], [-2.5, -6.45, 18.04], [-2.5, -2.68, 18.08], [-0.83, -1.63, 18.26], [-7.5, -8.24, 18.8], [-9.17, -11.91, 19.43], [-2.5, -5.81, 19.96], [-7.5, -4.76, 20.14], [-0.83, -0.99, 20.18], [-7.5, -10.3, 20.56], [-2.5, -7.61, 20.7], [-2.5, -2.9, 20.78], [-9.18, -9.62, 21.33], [-0.82, -0.44, 21.99], [-7.54, -7.53, 22.71], [-0.83, -2.66, 22.56], [-9.18, -12.63, 22.82], [-2.53, -9.33, 23.24], [-2.49, -5.46, 22.89], [-7.51, -4.58, 22.47], [-7.53, -11.0, 24.07], [-2.46, -1.94, 24.33], [-3.07, -9.34, 26.89], [-7.45, -7.15, 25.61], [-0.89, -3.35, 25.58], [-0.88, -0.64, 25.98], [-9.09, -11.03, 26.05], [-2.48, -5.3, 25.36], [-5.65, -0.31, 26.37], [-3.1, -7.47, 37.94], [-5.37, -0.8, 37.64], [-3.2, -10.95, 37.37], [-7.7, -9.32, 36.13], [-2.1, -6.82, 35.79], [-7.7, -12.68, 35.46], [-3.17, -10.99, 34.15], [-8.77, -8.46, 33.8], [-6.52, -10.15, 33.46], [-7.72, -12.68, 32.18], [-8.74, -10.09, 31.84], [-7.67, -7.57, 31.43], [-6.44, -10.14, 30.2], [-8.75, -11.74, 29.89], [-3.12, -9.32, 29.59], [-7.57, -7.57, 27.66], [-5.29, -1.06, 28.47], [-7.58, -10.97, 27.6], [-6.43, -3.23, 37.94], [-5.37, -9.27, 37.64], [-6.53, -6.71, 37.37], [-4.37, -5.08, 36.13], [-5.43, -2.58, 35.79], [-4.36, -8.45, 35.46], [-6.5, -6.75, 34.15], [-5.44, -4.22, 33.8], [-3.19, -5.91, 33.46], [-4.36, -8.45, 32.19], [-5.47, -5.91, 31.76], [-4.36, -3.34, 31.41], [-3.27, -5.93, 30.24], [-5.49, -7.62, 29.71], [-6.4, -5.05, 29.39], [-4.12, -3.39, 27.83], [-5.4, -9.37, 27.66], [-4.27, -7.01, 27.54], [-6.43, -11.71, 37.94], [-2.04, -5.04, 37.64], [-3.2, -2.47, 37.37], [-1.03, -0.84, 36.13], [-5.43, -11.06, 35.79], [-7.7, -4.21, 35.46], [-3.17, -2.51, 34.15], [-5.44, -12.69, 33.8], [-6.52, -1.67, 33.46], [-7.69, -4.27, 32.15], [-2.14, -1.68, 31.89], [-4.32, -11.77, 31.49], [-6.7, -1.69, 30.34], [-2.06, -3.32, 29.82], [-3.01, -0.76, 29.62], [-4.35, -11.88, 27.84], [-2.04, -5.15, 28.21], [-0.89, -2.46, 27.39]], "relaxed_positions_A": [[-4.17, -5.38, 6.86], [-4.16, -11.98, 7.39], [-4.17, -7.14, 7.42], [-5.83, -4.45, 7.24], [-5.83, -0.96, 7.76], [-5.83, -10.1, 7.74], [-4.17, -8.97, 7.83], [-4.17, -2.81, 8.39], [-5.83, -6.67, 9.21], [-5.83, -0.5, 9.72], [-4.17, -12.15, 9.91], [-4.17, -8.46, 9.89], [-4.17, -4.97, 10.24], [-5.83, -2.3, 10.38], [-5.83, -10.28, 10.48], [-5.83, -4.22, 10.97], [-4.17, -7.97, 11.76], [-4.17, -1.9, 12.29], [-4.17, -9.9, 12.37], [-5.83, -7.21, 12.51], [-5.83, -3.81, 12.89], [-5.83, -0.04, 12.93], [-4.17, -11.7, 13.11], [-4.17, -5.61, 13.65], [-5.83, -9.27, 14.27], [-5.83, -3.17, 14.81], [-4.17, -2.12, 14.99], [-4.17, -11.07, 15.03], [-4.17, -7.66, 15.4], [-5.83, -4.97, 15.54], [-5.83, -0.26, 15.63], [-5.83, -6.91, 16.15], [-4.17, -10.61, 16.92], [-4.17, -4.54, 17.44], [-4.17, -12.54, 17.53], [-5.83, -9.85, 17.67], [-5.83, -6.45, 18.04], [-5.83, -2.68, 18.08], [-4.17, -1.63, 18.26], [-4.17, -8.24, 18.8], [-5.83, -11.91, 19.43], [-5.83, -5.81, 19.96], [-4.17, -4.76, 20.14], [-4.17, -0.99, 20.18], [-4.17, -10.3, 20.56], [-5.83, -7.61, 20.7], [-5.83, -2.9, 20.78], [-5.82, -9.59, 21.36], [-4.16, -0.55, 22.06], [-4.14, -7.53, 22.82], [-4.14, -2.68, 22.59], [-5.81, -12.56, 22.78], [-5.83, -9.21, 23.45], [-5.86, -5.44, 22.97], [-4.17, -4.61, 22.53], [-4.19, -11.06, 24.34], [-5.8, -2.11, 24.33], [-5.81, -8.44, 25.53], [-4.31, -6.86, 25.45], [-4.22, -3.57, 25.85], [-4.16, -0.53, 25.2], [-5.73, -11.16, 26.59], [-6.0, -5.19, 25.48], [-3.26, -0.81, 27.0], [-7.5, -5.38, 6.86], [-7.5, -11.98, 7.39], [-7.5, -7.14, 7.42], [-2.5, -4.45, 7.24], [-2.5, -0.96, 7.76], [-9.16, -10.1, 7.74], [-7.5, -8.97, 7.83], [-0.83, -2.81, 8.39], [-2.5, -6.67, 9.21], [-2.5, -0.5, 9.72], [-7.5, -12.15, 9.91], [-7.5, -8.46, 9.89], [-7.5, -4.97, 10.24], [-2.5, -2.3, 10.38], [-9.17, -10.28, 10.48], [-2.5, -4.22, 10.97], [-7.5, -7.97, 11.76], [-0.83, -1.9, 12.29], [-7.5, -9.9, 12.37], [-2.5, -7.21, 12.51], [-2.5, -3.81, 12.89], [-2.5, -0.04, 12.93], [-7.5, -11.7, 13.11], [-7.5, -5.61, 13.65], [-2.5, -9.27, 14.27], [-2.5, -3.17, 14.81], [-0.83, -2.12, 14.99], [-7.5, -11.07, 15.03], [-7.5, -7.66, 15.4], [-2.5, -4.97, 15.54], [-2.5, -0.26, 15.63], [-2.5, -6.91, 16.15], [-7.5, -10.61, 16.92], [-7.5, -4.54, 17.44], [-7.5, -12.54, 17.53], [-9.17, -9.85, 17.67], [-2.5, -6.45, 18.04], [-2.5, -2.68, 18.08], [-0.83, -1.63, 18.26], [-7.5, -8.24, 18.8], [-9.17, -11.91, 19.43], [-2.5, -5.81, 19.96], [-7.5, -4.76, 20.14], [-0.83, -0.99, 20.18], [-7.5, -10.3, 20.56], [-2.5, -7.61, 20.7], [-2.5, -2.9, 20.78], [-9.18, -9.61, 21.33], [-0.82, -0.47, 22.02], [-7.54, -7.53, 22.76], [-0.83, -2.65, 22.56], [-9.18, -12.64, 22.83], [-2.54, -9.34, 23.23], [-2.5, -5.47, 22.92], [-7.51, -4.57, 22.52], [-7.52, -11.03, 24.01], [-2.48, -1.95, 24.37], [-3.08, -9.39, 26.89], [-7.46, -7.15, 25.64], [-0.9, -3.4, 25.59], [-0.81, -0.7, 25.88], [-8.96, -10.94, 25.98], [-2.49, -5.29, 25.42], [-5.68, -0.23, 26.41], [-3.11, -7.34, 37.95], [-5.38, -0.67, 37.65], [-3.21, -10.82, 37.37], [-7.71, -9.19, 36.14], [-2.11, -6.69, 35.8], [-7.7, -12.55, 35.47], [-3.18, -10.86, 34.16], [-8.77, -8.33, 33.8], [-6.53, -10.02, 33.47], [-7.73, -12.55, 32.2], [-8.72, -9.98, 31.87], [-7.66, -7.5, 31.46], [-6.4, -10.08, 30.24], [-8.71, -11.63, 29.95], [-3.09, -9.26, 29.59], [-7.57, -7.57, 27.71], [-5.22, -0.95, 28.51], [-7.53, -10.93, 27.61], [-6.44, -3.1, 37.95], [-5.38, -9.14, 37.65], [-6.54, -6.58, 37.37], [-4.37, -4.95, 36.14], [-5.44, -2.45, 35.8], [-4.37, -8.32, 35.47], [-6.51, -6.62, 34.16], [-5.44, -4.09, 33.8], [-3.19, -5.78, 33.47], [-4.37, -8.34, 32.18], [-5.47, -5.8, 31.78], [-4.37, -3.24, 31.45], [-3.29, -5.85, 30.22], [-5.52, -7.54, 29.74], [-6.39, -5.03, 29.45], [-4.14, -3.35, 27.88], [-5.36, -9.35, 27.7], [-4.27, -7.06, 27.54], [-6.44, -11.58, 37.95], [-2.05, -4.9, 37.65], [-3.21, -2.34, 37.37], [-1.04, -0.71, 36.14], [-5.44, -10.93, 35.8], [-7.7, -4.08, 35.47], [-3.18, -2.38, 34.16], [-5.44, -12.56, 33.8], [-6.53, -1.54, 33.47], [-7.7, -4.15, 32.18], [-2.13, -1.59, 31.92], [-4.31, -11.67, 31.54], [-6.68, -1.57, 30.33], [-2.04, -3.27, 29.9], [-2.99, -0.72, 29.7], [-4.36, -11.88, 28.04], [-2.01, -5.06, 28.26], [-0.91, -2.48, 27.4]], "largest_force_eV_per_A": 0.02}, "notes_on_the_results": {"warnings": ["The Fermi level has reached r²SCAN's own conduction band, whose carriers hold it back, so the barriers are less sure. The edges are read just behind the relaxed atoms.", "A negative barrier's size isn't reliable, since the edges were corrected after the charge had settled, and the k-mesh misses the band's extremum. It means that there is little or no barrier, and that the other is about the gap.", "The joined cell has rearranged, moving an atom of Zn in SrZnO₂ by 2.1 Å, and another search could end elsewhere.", "The crystals have begun to react or mix, and the values include that. These atoms have lost at least half of their shortest bonds to their own crystal, and are bonded to the other: 6 O of SrZnO₂ (from Zn to Zr) and 1 Zn of SrZnO₂ (from O to Ni)."]}, "run_times": ["structure search with the learned potential PET-MAD and D3 (182 atoms): 487 s on 16 vCPUs (Intel Xeon).", "r²SCAN+rVV10 potentials and edges of a bulk crystal in our DFT code (16 atoms): 10 s on 16 vCPUs (Intel Xeon).", "HSE06 band edges of a bulk crystal in our DFT code (16 atoms): 8 s on 16 vCPUs (AMD EPYC).", "r²SCAN+rVV10 relaxation of a slab in our DFT code, 4 runs (54 to 182 atoms): 146 to 1,810 s each on 16 vCPUs (AMD EPYC, Intel Xeon).", "r²SCAN+rVV10 single point of a slab in our DFT code, 2 runs (182 atoms): 413 to 543 s each on 60 vCPUs (AMD EPYC).", "r²SCAN+rVV10 single point of a slab in our DFT code, 3 runs (54 to 128 atoms): 203 to 517 s each on 16 vCPUs (Intel Xeon).", "r²SCAN+rVV10 relaxation of a slab in our DFT code (182 atoms): 7,792 s on 16 vCPUs (Intel Xeon)."]}